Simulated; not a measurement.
{"formula": "CsICl6", "space_group": "C2/c", "property": "effective masses", "method": {"name": "r²SCAN+rVV10 without spin–orbit coupling or phonons, as the bare bands' conductivity masses, averaged over each edge's carriers at 300 K", "program": "The DFT code and BoltzTraP2 26.3.1", "known_error": "In our tests against HSE06 with spin–orbit coupling, r²SCAN's mean masses were 8% off for the electrons of 12 semiconductors and 13% off for the holes of nine, which were mostly too light."}, "notes": ["A carrier's mass is the harmonic mean over directions.", "The distance to the next band is the least at one k-point, among the states within 0.1 eV of the edge.", "Spin–orbit coupling on its heavy atoms can change the masses markedly.", "Coordinates of k are in the reciprocal axes of the conventional cell.", "The remaining notes are on the crystal's structure and ground state.", "The gap of a halide in r²SCAN+rVV10 is typically 25 to 35% too narrow, by our tests.", "With spin–orbit coupling a gap in r²SCAN+rVV10 is usually too narrow, so it needn't be nearer the real one than the gap without."], "caution": "The crystal's structure or ground state is in some doubt; see the notes after the results.", "structure": {"cell": {"a": 12.303, "b": 6.361, "c": 12.362, "beta": 101.4}, "sites": [["Cs", "4e", 0, 0.1044, 0.25], ["I", "4c", 0.25, 0.25, 0], ["Cl", "8f", 0.0727, 0.3936, 0.891], ["Cl", "8f", 0.1477, 0.0701, 0.5385], ["Cl", "8f", 0.2129, 0.4215, 0.1708]], "relaxed_in": "r²SCAN+rVV10", "starting_structure": "a guess, made by putting other elements into another crystal's structure, and relaxing or resizing it with learned potentials"}, "values": {"electron_mass_mₑ": 2.8, "electron_masses_by_direction_mₑ": {"at 16° from [101]": 1.3, "at 15° from [10−1]": 4.9, "along b": 8.9}, "electron_density_of_states_mass_mₑ": 4.3, "effective_density_of_conduction_states_at_300_K_per_cm3": 2.2e+20, "conduction_bottom_at": "Γ", "distance_to_the_next_conduction_band_eV": 0.0, "hole_mass_mₑ": 2.5, "hole_masses_by_direction_mₑ": {"at 3° from [101]": 1.8, "at 3° from [10−1]": 2.7, "along b": 4.0}, "hole_density_of_states_mass_mₑ": 2.3, "effective_density_of_valence_states_at_300_K_per_cm3": 8.6e+19, "valence_top_at": "zone-boundary point k = (1, 0, 0)", "distance_to_the_next_valence_band_eV": 0.08}, "ground_state": {"method": "r²SCAN+rVV10", "program": "dft", "energy_above_hull_meV_per_atom": 0, "magnetic_order": "none"}, "notes_on_the_results": {"notes": ["The remaining notes are on the crystal's structure and ground state.", "Learned potentials relaxed some other structures of this formula and put them higher, and DFT didn't calculate them, so one may still be lower."]}, "run_times": {"this_property": ["r²SCAN+rVV10 single point with band energies, 6 runs (16 atoms, 24 k-points): from 12 s (bands at 36 k-points) to 54 s (bands at 268 k-points) on 16 vCPUs, summing to 2.9 min.", "BoltzTraP2, band interpolation and Boltzmann transport (16 atoms, 9 bands, 548 irreducible k-points): 18 s on 4 vCPUs (AMD EPYC).", "Together these used 48 vCPU-minutes."]}}